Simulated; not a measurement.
{"series": "Adsorption of AlMe2Cl on α-Al₂O₃(1-102)", "what_changes": "how the surface is ended", "about": "These values are gathered from the members' own records, and the series may have further members that aren't given here. A pair of members is compared in the methods that have both. The methods disagree on it if two put it in opposite orders, each by more than any stated margin, and it's otherwise too close to tell if one is within that margin. Signs are counted likewise. A percentage is null where the mean size is within the margin. Agreement between methods doesn't show that they're right.", "quantities": [{"quantity": "adsorption energy, in eV", "methods_and_checks": ["Plane-wave PAW DFT, with one adsorbate in a periodic slab's cell. A learned potential proposed the poses, r²SCAN+rVV10 relaxed the best, and the other functionals took its lowest structure, which they relaxed again on metals and left as it was elsewhere, so another form may be lower in them. Each value is for the lowest structure found in which the adsorbate stays whole, counted from the clean slab and the free adsorbate, and is negative for binding. A member that reacted in every start, or in effect in its lowest structure, is missing. Reactions weren't searched for and no barrier was calculated, so a member with no remark on a lower product may be only metastable too. Members can also differ in their cell, as each one's coverage shows, and unlike surfaces in their slab's thickness and in how fully they're ended."], "members": [{"member": "bare α-Al₂O₃(1-102)", "note": "0.8 per nm²; Al bonded to the surface's O at 1.91 Å; counted from the monomer, though its vapour can be largely dimers; its class is unchecked against measurements", "r²SCAN+rVV10": -3.08, "rev-vdW-DF2": -2.68, "RPBE-D3": -2.59, "HSE06-D3": -3.26, "ωB97M-V": -3.11}, {"member": "fluorinated α-Al₂O₃(1-102), with 8.2 terminal F and 8.2 bridging F per nm²", "note": "0.8 per nm²; Cl bonded to the surface's Al at 2.22 Å, with 4 Al–O and 2 Al–F bonds of the slab opened; counted from a metastable form of the clean slab; counted from the monomer, though its vapour can be largely dimers; its class is unchecked against measurements; its own record has a doubt. ", "r²SCAN+rVV10": -2.2, "rev-vdW-DF2": -1.9, "RPBE-D3": -1.79, "HSE06-D3": -2.17, "ωB97M-V": -2.17}, {"member": "hydroxylated α-Al₂O₃(1-102), with 4.1 terminal OH and 4.1 bridging OH per nm²", "note": "0.8 per nm²; Al bonded to the surface's O at 1.85 Å, hydrogen-bonded; counted from a metastable form of the clean slab; counted from the monomer, though its vapour can be largely dimers; its class is unchecked against measurements", "r²SCAN+rVV10": -2.42, "rev-vdW-DF2": -2.08, "RPBE-D3": -2.04, "HSE06-D3": -2.53, "ωB97M-V": -2.43}], "agreement": {"margin": 0.05, "all methods": {"on_each_member's_sign": {"agree": 3, "disagree": 0}, "on_each_pair's_order": {"agree": 3, "disagree": 0}}, "rev-vdW-DF2 against r²SCAN+rVV10": {"on_each_member's_sign": {"agree": 3, "disagree": 0}, "on_each_pair's_order": {"agree": 3, "disagree": 0}, "mean_difference": 0.347, "mean_absolute_difference_as_percent_of_the_mean_size": 13.5, "mean_absolute_difference_in_changes_between_members_as_percent_of_their_mean_size": 11.4}, "RPBE-D3 against r²SCAN+rVV10": {"on_each_member's_sign": {"agree": 3, "disagree": 0}, "on_each_pair's_order": {"agree": 3, "disagree": 0}, "mean_difference": 0.427, "mean_absolute_difference_as_percent_of_the_mean_size": 16.6, "mean_absolute_difference_in_changes_between_members_as_percent_of_their_mean_size": 12.5}, "HSE06-D3 against r²SCAN+rVV10": {"on_each_member's_sign": {"agree": 3, "disagree": 0}, "on_each_pair's_order": {"agree": 3, "disagree": 0}, "mean_difference": -0.0867, "mean_absolute_difference_as_percent_of_the_mean_size": 4.2, "mean_absolute_difference_in_changes_between_members_as_percent_of_their_mean_size": 23.9}, "ωB97M-V against r²SCAN+rVV10": {"on_each_member's_sign": {"agree": 3, "disagree": 0}, "on_each_pair's_order": {"agree": 3, "disagree": 0}, "mean_difference": -0.00333, "mean_absolute_difference_as_percent_of_the_mean_size": 0.9, "mean_absolute_difference_in_changes_between_members_as_percent_of_their_mean_size": 6.8}}}]}